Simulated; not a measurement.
{"material": "P-3m1 Ba₅Ta₄O₁₅(0001) on P6₃/mmc MoS₂(0001)", "family": "junctions of semiconductors and insulators", "design": {"substrate": "MoS2", "film": "Ba5Ta4O15", "fit": 1}, "method": "One abrupt interface between two stoichiometric slabs in vacuum, at 0 K, with the film strained to the substrate. Indices are on the axes of each space group's standard setting. Each crystal was relaxed beforehand in r²SCAN+rVV10 in VASP. The learned potential PET-MAD ranked its faces and endings, and with D3 chose the arrangement, and but for magnetic metals and some other magnets set the film's thinning and inner displacements and each slab's far face, which DFT holds as they are. r²SCAN+rVV10 in our DFT code (PAW, 480 eV, dipole correction) relaxed up to 6 Å on each side of the interface, and the same atoms of each slab alone, for up to three pairs of endings. The values are those of the pair with the highest work of separation less the cost of its two cuts, which is the potential's less what the bare slabs gain in DFT. Band edges are those of the unstrained bulk crystals in HSE06, plus any spin–orbit shift from r²SCAN in VASP, lined up by the atoms' potentials in each slab's middle, and followed to the interface along any field there.", "check_against_measurements": {"summary": "The valence offsets were compared with published measurements on 103 pairs, whatever face was measured, and the conduction offsets on 40, many of them derived from measured gaps. They were 0.91 and 0.93 eV off (root mean square). Half of the valence offsets were within 0.38 eV, but 19 missed by over 1 eV, and the worst by 3.9 eV. Sorted afterwards, those with a face that is said to be made neutral by a partly filled plane, or with a warning of a field, did no better than predicting no change, and those with a gap of over 6 eV were about 1.2 eV off. The work and the dipole are unchecked. About a fifth of the library was added after this comparison: most of its magnets, ordered alloys and semimetals, every crystal of over 24 atoms, and those with Pr, Nd or a noble gas.", "properties": {"valence offset": {"bar": "missed, with a mean error in a change of 0.92 eV, against a bar of 0.35 and 1.76 for predicting no change", "least_change_taken_as_resolved": "0.95 eV"}, "conduction offset": {"bar": "missed, with a mean error in a change of 0.70 eV, against a bar of 0.35 and 1.42 for predicting no change", "least_change_taken_as_resolved": "0.95 eV"}}}, "warnings": ["Nothing tests how far the two crystals would react in time, or whether this interface could be grown. Other faces, endings or oxygen contents can give very different values."], "substrate": {"formula": "MoS2", "space_group": "P6_3/mmc", "lattice_lengths_A": [3.175, 3.175, 12.402], "face": "(0001)", "cells_in_the_ending": 1, "outer_planes_before_relaxing": "S, Mo at 1.6 Å", "on_the_relaxed_bare_face": "each element's outermost atom lies at a depth of 0.0 Å for S and 1.6 Å for Mo", "hse06_gap_eV": 1.45, "r2scan_rvv10_gap_without_spin_orbit_coupling_eV": 1.01, "spin_orbit_coupling_included": true, "bare_ionisation_energy_eV": 5.73, "bare_electron_affinity_eV": 4.29}, "film": {"formula": "Ba5Ta4O15", "space_group": "P-3m1", "lattice_lengths_A": [5.779, 5.779, 11.782], "face": "(0001)", "cells_in_the_ending": 1, "outer_planes_before_relaxing": "Ba, O₃ at 0.5 Å, Ta at 1.4 Å, BaO₃ at 2.8 Å", "on_the_relaxed_bare_face": "each element's outermost atom lies at a depth of 0.0 Å for Ba, 0.5 Å for O and 1.4 Å for Ta", "note": "The lattice lengths are the unstrained crystal's, and the bare levels the strained film's.", "hse06_gap_eV": 4.35, "r2scan_rvv10_gap_without_spin_orbit_coupling_eV": 3.53, "spin_orbit_coupling_included": true, "bare_ionisation_energy_eV": 4.83, "bare_electron_affinity_eV": 0.48}, "fit": "1 cell of Ba₅Ta₄O₁₅(0001) on 3 of MoS₂(0001), with [2-1-10] along [1-100], in 26.2 Å² and 84 atoms; the film is strained by −4.9% and −4.9% in the plane and +4.5% along its normal", "values": {"valence_offset_eV": 0.19, "conduction_offset_eV": 3.09, "work_of_separation_J_per_m2": 0.38, "shortest_distance_across_A": 3.47, "interface_dipole_eV": -0.72, "alignment": "staggered (type II), with the lower conduction edge in MoS₂ and the higher valence edge in Ba₅Ta₄O₁₅"}, "standard_errors": {}, "definitions": {"valence_offset_eV": "The film's valence edge less the substrate's.", "conduction_offset_eV": "The film's conduction edge less the substrate's.", "work_of_separation_J_per_m2": "The energy to part the interface into two relaxed slabs, with the film still strained.", "shortest_distance_across_A": "The shortest distance between an atom of the substrate and one of the film.", "interface_dipole_eV": "How far joining raises the film's levels against the substrate's, from where a common vacuum level puts them."}, "search": ["the learned potential PET-MAD, with D3's dispersion, relaxed 32 placings, and has a work of separation of 0.59 J/m² for this one", "MoS₂ ends, before relaxing and in one cell of its face, in S, Mo at 1.6 Å", "Ba₅Ta₄O₁₅ ends, before relaxing and in one cell of its face, in Ba, O₃ at 0.5 Å, Ta at 1.4 Å, BaO₃ at 2.8 Å"], "other_endings": [], "bonding": "shortest distance across 3.47 Å (Ba–S, the film's atom first); contacts within 1.17 times their covalent radii and 0.7 Å of both atoms' shortest: Ba–S 11.5 per nm² at 3.47–3.48 Å", "structure": {"cell_A": [[0.0, 5.499, 0.0], [-4.762, -2.749, 0.0], [0.0, 0.0, 61.44]], "symbols": "S Mo S S Mo S S Mo S S Mo S S Mo S S Mo S S Mo S S Mo S S Mo S S Mo S S Mo S S Mo S Ba O O O Ta Ba O O O Ta Ba O O O Ta O O O Ba Ta O O O Ba Ba O O O Ta Ba O O O Ta Ba O O O Ta O O O Ba Ta O O O Ba", "substrate_atoms": 36, "positions_from_the_learned_potential_A": [[-1.59, 0.92, 6.95], [-3.18, 1.83, 8.51], [-1.59, 0.92, 10.06], [-3.17, 1.83, 13.11], [-1.59, 0.92, 14.67], [-3.17, 1.83, 16.22], [-1.59, 0.92, 19.31], [-3.17, 1.83, 20.87], [-1.59, 0.92, 22.42], [-3.17, 1.82, 25.43], [-1.59, 0.9, 26.99], [-3.17, 1.82, 28.54], [-3.18, -1.83, 6.95], [-0.0, 1.83, 8.51], [-3.18, -1.83, 10.06], [-0.0, 1.83, 13.11], [-3.17, -1.83, 14.67], [-0.0, 1.83, 16.22], [-3.17, -1.83, 19.31], [-0.0, 1.83, 20.87], [-3.17, -1.83, 22.42], [-4.76, -0.93, 25.43], [-3.18, 3.65, 26.99], [-0.0, 1.81, 28.54], [-0.0, 3.67, 6.95], [-1.59, -0.92, 8.51], [-0.0, 3.67, 10.06], [-1.59, 4.58, 13.11], [-0.0, 3.67, 14.67], [-1.59, 4.58, 16.22], [-0.0, 3.67, 19.31], [-1.59, 4.58, 20.87], [-0.0, 3.67, 22.42], [-1.59, 4.57, 25.43], [-0.0, 3.65, 26.99], [-1.59, 4.57, 28.54], [-1.59, 0.89, 54.49], [-3.91, 2.22, 53.97], [-1.58, 3.71, 53.96], [-4.04, -0.51, 53.97], [-3.18, 3.64, 53.07], [-0.0, 3.64, 51.85], [-2.4, -0.49, 51.55], [-4.76, -1.87, 51.56], [-2.38, 2.27, 51.56], [-1.59, 0.89, 50.49], [-3.18, 3.64, 49.22], [-3.18, 0.89, 49.22], [-0.79, 5.01, 49.22], [-0.8, 2.26, 49.22], [-0.0, 3.64, 47.95], [-3.96, 2.28, 46.88], [-1.6, 3.64, 46.89], [-3.96, -0.5, 46.89], [-1.59, 0.89, 46.63], [-3.18, 3.64, 45.39], [-2.41, -0.45, 44.48], [-0.02, 0.84, 44.48], [-2.34, 2.27, 44.49], [-0.0, 3.64, 43.86], [-1.59, 0.89, 42.27], [-3.94, 2.23, 41.64], [-1.57, 3.68, 41.64], [-4.02, -0.49, 41.64], [-3.18, 3.64, 40.73], [-0.0, 3.64, 39.5], [-2.39, -0.5, 39.24], [-4.75, -1.86, 39.24], [-2.39, 2.28, 39.24], [-1.59, 0.89, 38.18], [-3.18, 3.64, 36.91], [-3.18, 0.89, 36.91], [-0.79, 5.01, 36.91], [-0.8, 2.26, 36.91], [-0.0, 3.64, 35.61], [-3.93, 2.26, 34.58], [-1.61, 3.68, 34.58], [-4.0, -0.52, 34.58], [-1.59, 0.89, 34.23], [-3.18, 3.64, 33.04], [-2.59, -0.36, 32.15], [-0.0, 0.64, 32.16], [-2.17, 2.39, 32.16], [-0.0, 3.65, 31.43]], "relaxed_positions_A": [[-1.59, 0.92, 6.95], [-3.18, 1.83, 8.51], [-1.59, 0.92, 10.06], [-3.17, 1.83, 13.11], [-1.59, 0.92, 14.67], [-3.17, 1.83, 16.22], [-1.59, 0.92, 19.31], [-3.17, 1.83, 20.87], [-1.59, 0.92, 22.42], [-3.18, 1.82, 25.55], [-1.59, 0.91, 27.11], [-3.17, 1.83, 28.66], [-3.18, -1.83, 6.95], [-0.0, 1.83, 8.51], [-3.18, -1.83, 10.06], [0.0, 1.83, 13.11], [-3.17, -1.83, 14.67], [0.0, 1.83, 16.22], [-3.17, -1.83, 19.31], [0.0, 1.83, 20.87], [-3.17, -1.83, 22.42], [-4.77, -0.93, 25.55], [-3.18, 3.66, 27.11], [-0.0, 1.82, 28.66], [-0.0, 3.67, 6.95], [-1.59, -0.92, 8.51], [-0.0, 3.67, 10.06], [-1.59, 4.58, 13.11], [0.0, 3.67, 14.67], [-1.59, 4.58, 16.22], [0.0, 3.67, 19.31], [-1.59, 4.58, 20.87], [0.0, 3.67, 22.42], [-1.59, 4.57, 25.55], [-0.0, 3.66, 27.1], [-1.6, 4.58, 28.66], [-1.59, 0.9, 54.37], [-3.91, 2.22, 53.85], [-1.58, 3.71, 53.84], [-4.04, -0.51, 53.85], [-3.18, 3.64, 52.95], [-0.0, 3.64, 51.73], [-2.4, -0.48, 51.43], [-4.76, -1.87, 51.44], [-2.38, 2.28, 51.43], [-1.59, 0.89, 50.37], [-3.18, 3.64, 49.1], [-3.18, 0.89, 49.1], [-0.8, 5.02, 49.1], [-0.8, 2.27, 49.1], [-0.0, 3.64, 47.83], [-3.96, 2.28, 46.76], [-1.61, 3.64, 46.76], [-3.96, -0.49, 46.76], [-1.59, 0.89, 46.51], [-3.18, 3.64, 45.27], [-2.41, -0.44, 44.36], [-0.02, 0.85, 44.36], [-2.34, 2.28, 44.36], [-0.0, 3.64, 43.74], [-1.59, 0.89, 42.15], [-3.94, 2.23, 41.52], [-1.57, 3.69, 41.52], [-4.02, -0.49, 41.52], [-3.18, 3.64, 40.61], [-0.0, 3.64, 39.38], [-2.39, -0.5, 39.12], [-4.75, -1.86, 39.12], [-2.39, 2.28, 39.12], [-1.59, 0.89, 38.05], [-3.18, 3.64, 36.79], [-3.18, 0.89, 36.79], [-0.8, 5.02, 36.79], [-0.8, 2.27, 36.79], [-0.0, 3.64, 35.52], [-3.95, 2.27, 34.45], [-1.6, 3.66, 34.45], [-3.98, -0.5, 34.45], [-1.59, 0.89, 34.17], [-3.18, 3.64, 32.93], [-2.47, -0.42, 32.04], [-0.01, 0.79, 32.04], [-2.29, 2.31, 32.04], [-0.0, 3.64, 31.61]], "largest_force_eV_per_A": 0.041}, "notes_on_the_results": {"warnings": ["In the slab of Ba₅Ta₄O₁₅, the elements' potentials have shifted from the bulk's by amounts that differ by 0.38 eV, and their mean places its edges."]}, "run_times": ["structure search with the learned potential PET-MAD and D3 (84 atoms): 190 s on 16 vCPUs (AMD EPYC).", "r²SCAN+rVV10 potentials and edges of a bulk crystal in our DFT code, 2 runs (6 to 24 atoms): 5 to 6 s each on 16 vCPUs (AMD EPYC, Intel Xeon).", "HSE06 band edges of a bulk crystal in our DFT code (6 atoms): 6 s on 16 vCPUs (AMD EPYC).", "HSE06 band edges of a bulk crystal in our DFT code (24 atoms): 8 s on 60 vCPUs (AMD EPYC).", "r²SCAN+rVV10 relaxation of a slab in our DFT code, 3 runs (36 to 84 atoms): 25 to 414 s each on 16 vCPUs (Intel Xeon).", "r²SCAN+rVV10 single point of a slab in our DFT code, 3 runs (36 to 84 atoms): 31 to 331 s each on 16 vCPUs (Intel Xeon)."]}